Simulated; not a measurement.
{"series": "Adsorption of the compounds MMe3 on AlN(10-10), with one NH₂ on each top Al and one H on each top N", "what_changes": "the central atom M", "about": "These values are gathered from the members' own records, and the series may have further members that aren't given here. A pair of members is compared in the methods that have both. The methods disagree on it if two put it in opposite orders, each by more than any stated margin, and it's otherwise too close to tell if one is within that margin. Signs are counted likewise. A percentage is null where the mean size is within the margin. Agreement between methods doesn't show that they're right.", "quantities": [{"quantity": "adsorption energy, in eV", "methods_and_checks": ["Plane-wave PAW DFT, with one adsorbate in a periodic slab's cell. A learned potential proposed the poses, r²SCAN+rVV10 relaxed the best, and the other functionals took its lowest structure, which they relaxed again on metals and left as it was elsewhere, so another form may be lower in them. Each value is for the lowest structure found in which the adsorbate stays whole, counted from the clean slab and the free adsorbate, and is negative for binding. A member that reacted in every start, or in effect in its lowest structure, is missing. Reactions weren't searched for and no barrier was calculated, so a member with no remark on a lower product may be only metastable too. Members can also differ in their cell, as each one's coverage shows, and unlike surfaces in their slab's thickness and in how fully they're ended."], "members": [{"member": "AlMe3", "note": "1.1 per nm²; Al bonded to the surface's N at 2.04 Å; counted from the monomer, though its vapour can be largely dimers; its class is unchecked against measurements", "r²SCAN+rVV10": -1.46, "rev-vdW-DF2": -1.23, "RPBE-D3": -1.32, "HSE06-D3": -1.53, "ωB97M-V": -1.46}, {"member": "GaMe3", "note": "1.1 per nm²; Ga bonded to the surface's N at 2.14 Å; its class is unchecked against measurements", "r²SCAN+rVV10": -1.08, "rev-vdW-DF2": -0.84, "RPBE-D3": -0.93, "HSE06-D3": -1.12, "ωB97M-V": -1.06}, {"member": "InMe3", "note": "1.1 per nm²; In bonded to the surface's N at 2.38 Å; its class is unchecked against measurements", "r²SCAN+rVV10": -1.07, "rev-vdW-DF2": -0.83, "RPBE-D3": -0.9, "HSE06-D3": -1.12, "ωB97M-V": -1.07}], "agreement": {"margin": 0.05, "all methods": {"on_each_member's_sign": {"agree": 3, "disagree": 0}, "on_each_pair's_order": {"agree": 2, "disagree": 0, "too_close_to_tell": 1}}, "rev-vdW-DF2 against r²SCAN+rVV10": {"on_each_member's_sign": {"agree": 3, "disagree": 0}, "on_each_pair's_order": {"agree": 2, "disagree": 0, "too_close_to_tell": 1}, "mean_difference": 0.237, "mean_absolute_difference_as_percent_of_the_mean_size": 19.7, "mean_absolute_difference_in_changes_between_members_as_percent_of_their_mean_size": 2.6}, "RPBE-D3 against r²SCAN+rVV10": {"on_each_member's_sign": {"agree": 3, "disagree": 0}, "on_each_pair's_order": {"agree": 2, "disagree": 0, "too_close_to_tell": 1}, "mean_difference": 0.153, "mean_absolute_difference_as_percent_of_the_mean_size": 12.7, "mean_absolute_difference_in_changes_between_members_as_percent_of_their_mean_size": 7.7}, "HSE06-D3 against r²SCAN+rVV10": {"on_each_member's_sign": {"agree": 3, "disagree": 0}, "on_each_pair's_order": {"agree": 2, "disagree": 0, "too_close_to_tell": 1}, "mean_difference": -0.0533, "mean_absolute_difference_as_percent_of_the_mean_size": 4.4, "mean_absolute_difference_in_changes_between_members_as_percent_of_their_mean_size": 7.7}, "ωB97M-V against r²SCAN+rVV10": {"on_each_member's_sign": {"agree": 3, "disagree": 0}, "on_each_pair's_order": {"agree": 2, "disagree": 0, "too_close_to_tell": 1}, "mean_difference": 0.00667, "mean_absolute_difference_as_percent_of_the_mean_size": 0.6, "mean_absolute_difference_in_changes_between_members_as_percent_of_their_mean_size": 5.1}}}]}